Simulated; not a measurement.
{"series": "Pairs of N on a site of O with a defect on a site of Al in rhombohedral LaAlO3, at the charge +1", "what_changes": "the partner", "about": "These values are gathered from the members' own records, and the series may have further members that aren't given here. A pair of members is compared in the methods that have both. The methods disagree on it if two put it in opposite orders, each by more than any stated margin, and it's otherwise too close to tell if one is within that margin. Signs are counted likewise. A percentage is null where the mean size is within the margin. Agreement between methods doesn't show that they're right.", "quantities": [{"quantity": "the relaxation volume with the Fermi level tied to the conduction band's edge, in Å³", "methods_and_checks": ["Plane-wave PAW DFT, from supercells' stresses, with each method on its own lattice. Against measurements, and as a share of their mean size, HSE06 missed the volumes of 12 dopants in Si, Ge, GaAs and diamond by 20% on average, the pressure shifts of 16 levels in Si, Ge, GaAs and InP by 19%, and the traceless dipoles of 6 defects in Si and diamond by 26%, with every clear sign right. Most of those levels' shifts are largely the band's own. No other host was checked, and so no oxide or nitride."], "members": [{"member": "Si on a site of Al", "HSE06": -3.8, "DD-r²SCAN": -3.6, "r²SCAN": -3.3}, {"member": "a vacancy of Al", "HSE06": 4.6, "DD-r²SCAN": 3.9, "r²SCAN": 4.5}], "agreement": {"margin": 0.7, "all methods": {"on_each_member's_sign": {"agree": 2, "disagree": 0}, "on_each_pair's_order": {"agree": 1, "disagree": 0}}, "DD-r²SCAN against HSE06": {"on_each_member's_sign": {"agree": 2, "disagree": 0}, "on_each_pair's_order": {"agree": 1, "disagree": 0}, "mean_difference": -0.25, "mean_absolute_difference_as_percent_of_the_mean_size": 10.7, "mean_absolute_difference_in_changes_between_members_as_percent_of_their_mean_size": 10.7}, "r²SCAN against HSE06": {"on_each_member's_sign": {"agree": 2, "disagree": 0}, "on_each_pair's_order": {"agree": 1, "disagree": 0}, "mean_difference": 0.2, "mean_absolute_difference_as_percent_of_the_mean_size": 7.1, "mean_absolute_difference_in_changes_between_members_as_percent_of_their_mean_size": 7.1}}}]}